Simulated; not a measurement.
{"formula": "SiS2", "space_group": "P2_1/c", "property": "orbital make-up of the electronic states", "method": {"name": "r²SCAN+rVV10, with Löwdin's projections of the states", "program": "our DFT code", "known_error": "In our tests on 61 crystals, our DFT code and VASP agreed within 0.05 eV on a centre and 1 point on a share nine times in ten, but another choice of orbitals often changes a share by 10 to 60% of itself, and typically moves a centre by 0.1 eV, or by 0.3 for an early metal's d and 0.7 for a metal's p."}, "notes": ["Our DFT code projects the states on free atoms' orbitals, made orthogonal by Löwdin's method, and our own script averages over energy, so counts and shares are approximate.", "A shell's centre is the mean energy of the middle 80% of its filled states, over all its element's atoms, and its marks are the means around their 10% and 90% points. Its count includes its share of the bonds, so a formally empty shell has one too.", "Energies are from the valence-band top, and states are counted down to −17 eV. A shell may have gaps between its marks, so its centre is a mean and needn't be a level. Weight in a distant band can pull a mark far out, and the centre too.", "The shares of the highest filled and the lowest empty state are means over any states that are degenerate with them. Those within 0.3 eV can differ, since a flatter band nearby can outweigh that state.", "The remaining notes are on the crystal's structure and ground state.", "A crystal with this formula and space group has been made, but this one began from another, predicted structure, and needn't have the same arrangement of atoms.", "The gap in r²SCAN+rVV10 is typically 20 to 30% too narrow, by our tests."], "caution": "Some of these results are doubtful; see the notes after them.", "values": {"filled_shells": {"Si 3p": {"electrons_per_atom": 2.2, "centre_eV": null, "lower_mark_eV": null, "upper_mark_eV": -2.3}, "S 3p": {"electrons_per_atom": 4.6, "centre_eV": -2.37, "lower_mark_eV": -5.9, "upper_mark_eV": -0.4}}, "shares_within_0.3_eV_of_the_valence_band_top_percent": {"S 3p": 97, "Si 3p": 1, "the rest": 2}, "shares_within_0.3_eV_of_the_conduction_band_bottom_percent": {"Si 3p": 30, "S 3p": 25, "the rest": 46}, "shares_of_the_highest_filled_state_percent": {"S 3p": 98, "Si 3p": 1, "the rest": 2}, "shares_of_the_lowest_empty_state_percent": {"Si 3p": 28, "S 3p": 21, "the rest": 50}}, "structure": {"cell": {"a": 6.526, "b": 15.585, "c": 11.505, "beta": 90.95}, "sites": [["Si", "4e", 0.1611, 0.1574, 0.2836], ["Si", "4e", 0.1665, 0.5064, 0.2888], ["Si", "4e", 0.3351, 0.1485, 0.7246], ["Si", "4e", 0.3371, 0.6959, 0.219], ["S", "4e", 0.0869, 0.6765, 0.1001], ["S", "4e", 0.1551, 0.032, 0.2091], ["S", "4e", 0.1663, 0.2479, 0.1458], ["S", "4e", 0.223, 0.1064, 0.8891], ["S", "4e", 0.2808, 0.0353, 0.6247], ["S", "4e", 0.3306, 0.6124, 0.3655], ["S", "4e", 0.3439, 0.6752, 0.7807], ["S", "4e", 0.4182, 0.1716, 0.3984]], "relaxed_in": "r²SCAN+rVV10", "starting_structure": "a guess, made by putting other elements into another crystal's structure, and relaxing or resizing it with learned potentials"}, "ground_state": {"method": "r²SCAN+rVV10", "program": "our DFT code", "energy_above_hull_meV_per_atom": 0, "magnetic_order": "none"}, "notes_on_the_results": {"notes": ["Part of Si 3p lies far down, among the s bands, which pull its lower mark down to −13.1 eV, and can pull its centre too, which comes out at −6.55 eV, so neither is given as a value.", "The rest of the states lies in shells that aren't named, such as most elements' outer s, or in no orbital, as between the atoms. At the conduction-band bottom it is so large that the named shells are a poor description."]}, "run_times": {"this_property": ["Our DFT code, r²SCAN+rVV10 single point with density of states (48 atoms, 36 k-points, 180-point k-mesh for the density of states): 3.6 min on 16 vCPUs (AMD EPYC)."]}}